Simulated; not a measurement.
{"property": "local vibrational modes of a defect", "host": "4H-SiC", "formula": "SiC", "defect": "C on a site of Si paired with Mg on a site of Si", "symbol": "C_Si–Mg_Si", "charge": "0", "space_group_of_the_host": "P6_3mc", "series": ["Local modes of C on a site of Si paired with another defect, in 4H-SiC", "Local modes of C_Si–Mg_Si in 4H-SiC, by charge", "Local modes of C_Si–Mg_Si(0) across hosts"], "method": "Every value is calculated by DFT, and not measured, in the plane-wave PAW program VASP 6.6.1, and is in the meta-GGA r²SCAN unless it's under another method's name. The cell has 96 sites, on the lattice of r²SCAN in our DFT code, with one mean-value k-point, a cutoff of 500 eV and the PAW files C_GW_new, Mg and Si. Each run began with a rough one in PBEsol. The form and spin that it starts from were the lowest at this charge in HSE06, in a search of many sites, shapes and spins in our DFT code, on an earlier build, in which this charge is stable for some Fermi levels. That leaves out states whose carrier spreads into the host's bands. Such a search misses a lower form in about 4% of cases. r²SCAN relaxed that start, and moved the light atom (C#1) by ±0.02 Å along three axes. The other force constants began as the perfect supercell's in r²SCAN, with guessed springs for new bonds. Those that a local mode needs were then calculated, by further moves along it, until at least 95% of it lay along calculated moves. That analysis is by our own code. To compare methods, the screened hybrid HSE06 and the GGAs PBEsol and RPBE were each set to relax the defect in that cell, and to move it there along the highest of those modes, up to three (only the highest of a degenerate set), allowing for a small change in their shape. All keep that one lattice. Each method's own would change its values. There is no dispersion term, spin–orbit coupling, temperature or zero-point expansion of the lattice.", "lab_check": "For modes of heavier atoms, r²SCAN passed a check against 45 measured lines in semiconductors, with none in an oxide. It found no mode for one. Its harmonic values of the rest were 2.0% off on average and 9% at worst, and its changes between defects in one host were 8% off, with the right sign in 269 of the 270 that were over 3%. HSE06 was about 2% off, and PBEsol and RPBE 3 to 4% too low. Over both H and heavier atoms, 45 isotope shifts were 4.6% off. Most of the measured lines were read in abstracts, reviews and tables, and no mode in a gap of the host's bands was among them.", "known_error": "In 95 defects in oxides, nitrides and other crystals with wide gaps, a cell of about twice this size changed local modes by 0.5% on average and 2.6% at most, but for one that relaxed otherwise. A 2×2×2 k-mesh changed those of about 120 defects by 0.2% on average and 3% at most. Harder PAW files at 950 eV changed 115 defects' modes by 0.5% on average and 7% at most. Moving every atom changed three defects' by at most 0.2%. A mode near a band's edge can count as local in one cell and not in another, and one can be missed if it's weakly localised, above all in a gap, or if it lies mostly on a displaced neighbour. Under 1,000 cm⁻¹ HSE06's values, which come from its forces, are now and then rough. ", "definitions": "A local mode here lies outside the perfect crystal's phonon bands (over 1% above their top, or in a gap and 2.5% clear of them), and has at least 30% of its kinetic energy on the light atoms and their neighbours. The defect's other atoms may have modes of their own, which are given apart, and only where they were calculated and lie over 2% above the bands. The point group is that of the atoms within about 3 Å of the defect, to 0.05 Å. Modes that it makes degenerate are given as one, at their mean, since the cell's shape and its k-points can split them, and can lower the point group too. Wavenumbers are harmonic unless they're called anharmonic, and are for each element's commonest isotope. Whether a mode shows in infrared absorption or Raman scattering isn't calculated. A light atom's force constants and own wavenumbers are with every other atom held, along its three principal axes, and aren't lines of a spectrum. Its quartiles are those of the wavenumbers among which its kinetic energy along that axis is shared once all atoms move. Inside the host's bands these are rough, since they rest mostly on the perfect crystal's force constants, and are no sharp lines. A small v is a vacancy.", "notes": ["In the search another spin lay within about 0.1 eV, so its spin is undecided.", "PBEsol has no value for a mode that may mix strongly with others in that method, or that it found unstable."], "structure_in_r²SCAN": {"shape": "One C lies 0.56 Å from a 4-fold site of Si, with 3 C at 1.42 to 1.56 Å. One Mg lies on a 4-fold site of Si, with 4 C at 2.07 to 2.19 Å. Those two atoms are 3.15 Å apart.", "point_group": "C1, but within 0.15 Å of Cs", "atoms_Å": {"C#1": "0.000 0.000 0.000", "C#2": "-0.155 -0.088 1.413", "C#3": "-0.392 1.335 -0.704", "C#4": "0.962 -1.010 -0.706", "Mg#5": "-1.919 -1.081 2.250", "C#6": "-1.985 -1.178 4.378", "C#7": "-2.003 -3.160 1.674", "C#8": "-2.222 -1.276 -0.841"}, "largest_force_left_eV/Å": 0.007}, "electrons_in_r²SCAN": {"net_spin_μB": 2, "moments_in_the_atoms'_spheres_μB": {"C#2": 0.06, "C#6": 0.05, "C#7": 0.29, "C#8": 0.43}, "least_gap_within_one_spin_at_the_k_point_eV": 0.39, "energies_of_other_net_spins_above_it_unrelaxed_eV": {"0 μB, with every electron paired (opposed spins weren't tried, and may lie lower)": 0.39, "4 μB": 2.42}}, "top_of_the_host's_phonon_bands_in_r²SCAN": "956 cm⁻¹, from the force constants of a perfect cell of 160 sites. Those lack the long-range field of the longest longitudinal optical waves, which may lie higher, or in a gap. Without that field a gap among the optical bands can also close, and a mode in it then isn't listed.", "local_modes": [{"r²SCAN_wavenumber_cm⁻¹": 1228, "degeneracy": 1, "lies": "28% above the host's phonon bands", "motion": "It mainly stretches C#2–C#1.", "shares_of_its_kinetic_energy": {"C#1": 0.53, "C#2": 0.43}, "moves_for_a_longest_of_1": {"C#1": "0.14 0.08 -0.99", "C#2": "-0.06 -0.03 0.89", "C#3": "-0.01 0.02 0.14", "C#4": "0.01 -0.03 0.13"}, "changes_of_bonds_with_those_moves": {"C#1–C#2": 1.89, "C#1–C#3": -0.52, "C#1–C#4": -0.51}, "direction_of_C#1's_move": "9° from the c axis", "isotopes_in_r²SCAN": [{"change": "¹³C in place of ¹²C at C#1", "wavenumber_cm⁻¹": 1203, "shift_cm⁻¹": -25.2}, {"change": "¹³C in place of ¹²C at C#2", "wavenumber_cm⁻¹": 1208, "shift_cm⁻¹": -19.9}], "by_method_cm⁻¹": {"r²SCAN": 1228, "HSE06": 1272, "PBEsol": 1219, "RPBE": 1216, "r²SCAN on a shifted 2×2×2 k-mesh": 1233}, "methods'_range_as_%_of_their_mean": 4.6}, {"r²SCAN_wavenumber_cm⁻¹": 973, "degeneracy": 1, "lies": "2% above the host's phonon bands, but so near them that the longest longitudinal optical waves, which the cell lacks, may reach it", "shares_of_its_kinetic_energy": {"C#1": 0.45, "C#2": 0.16, "C#4": 0.1, "C#3": 0.1}, "moves_for_a_longest_of_1": {"C#1": "0.50 -0.87 0.00", "C#2": "-0.31 0.51 0.00", "C#3": "-0.28 0.36 -0.04", "C#4": "-0.16 0.43 0.04", "C#7": "-0.07 -0.01 0.02", "C#8": "-0.05 0.09 0.01"}, "changes_of_bonds_with_those_moves": {"C#1–C#3": 1.27, "C#1–C#4": -1.26}, "direction_of_C#1's_move": "90° from the c axis", "isotopes_in_r²SCAN": [{"change": "¹³C in place of ¹²C at C#1", "no_value": "It then mixes with other modes, or no longer counts as local."}], "by_method_cm⁻¹": {"r²SCAN": 973, "HSE06": 1006, "PBEsol": 979, "RPBE": 972, "r²SCAN on a shifted 2×2×2 k-mesh": 971}, "methods'_range_as_%_of_their_mean": 3.5}, {"r²SCAN_wavenumber_cm⁻¹": 681, "degeneracy": 1, "lies": "in the gap between the host's phonon bands, from 627 to 740 cm⁻¹", "motion": "It's mostly a motion of other atoms, with under a tenth of its kinetic energy on C#1.", "shares_of_its_kinetic_energy": {"C#4": 0.25, "C#3": 0.24, "C#6": 0.19}, "moves_for_a_longest_of_1": {"C#1": "-0.13 0.20 -0.02", "C#3": "-0.87 -0.44 0.00", "C#4": "0.87 0.49 0.00", "Mg#5": "0.02 -0.05 0.13", "C#6": "0.02 -0.03 -0.86", "C#7": "-0.01 0.20 0.06"}, "changes_of_bonds_with_those_moves": {"C#1–C#3": -0.37, "C#1–C#4": 0.42}, "by_method_cm⁻¹": {"r²SCAN": 681, "HSE06": 686, "RPBE": 679, "r²SCAN on a shifted 2×2×2 k-mesh": 683}, "methods'_range_as_%_of_their_mean": 1.1}, {"r²SCAN_wavenumber_cm⁻¹": 655, "degeneracy": 1, "lies": "in the gap between the host's phonon bands, from 627 to 740 cm⁻¹", "motion": "It's mostly a motion of other atoms, with under a tenth of its kinetic energy on C#1.", "shares_of_its_kinetic_energy": {"C#2": 0.33, "C#3": 0.1, "C#7": 0.09, "C#4": 0.07, "C#1": 0.06}, "moves_for_a_longest_of_1": {"C#1": "0.35 0.23 0.02", "C#2": "-0.85 -0.50 -0.15", "C#3": "0.43 0.34 0.03", "C#4": "0.43 0.20 0.03", "Mg#5": "0.09 -0.04 -0.05", "C#6": "0.00 0.01 0.08", "C#7": "-0.02 0.48 0.19", "C#8": "0.14 0.06 -0.02"}, "isotopes_in_r²SCAN": [{"change": "¹³C in place of ¹²C at C#1", "wavenumber_cm⁻¹": 654, "shift_cm⁻¹": -1.2}, {"change": "¹³C in place of ¹²C at C#2", "no_value": "It then mixes with other modes, or no longer counts as local."}]}], "light_atoms_in_r²SCAN": [{"atom": "C#1", "neighbours_Å": {"C#2": 1.424, "C#3": 1.56, "C#4": 1.563}, "principal_axes": [{"axis": "-0.14 -0.09 0.99", "force_constant_eV/Å²": 42.6, "own_wavenumber_cm⁻¹": 982, "quartiles_cm⁻¹": [560, 1230, 1230]}, {"axis": "-0.50 0.87 0.01", "force_constant_eV/Å²": 28.1, "own_wavenumber_cm⁻¹": 798, "quartiles_cm⁻¹": [590, 870, 970]}, {"axis": "0.86 0.49 0.17", "force_constant_eV/Å²": 16.5, "own_wavenumber_cm⁻¹": 611, "quartiles_cm⁻¹": [530, 590, 650]}]}], "bonds_by_method_Å": {"C#1–C#2": {"r²SCAN": 1.424, "HSE06": 1.417, "PBEsol": 1.429, "RPBE": 1.431, "r²SCAN on a shifted 2×2×2 k-mesh": 1.423}}, "host_crystal": {"primitive_cell_Å": ["3.0779 0.0000 0.0000", "-1.5390 2.6655 0.0000", "0.0000 0.0000 10.0772"], "supercell_matrices": {"96 sites": [[4, 2, 0], [-2, 2, 0], [1, 2, 1]]}}, "run_times": ["r²SCAN relaxation, force constants and local modes, in VASP, in the small cell (96 atoms): 7,491 s on 16 vCPUs (AMD EPYC).", "HSE06 relaxation and displacements, in VASP, in the small cell (96 atoms): 3,220 s on 32 vCPUs (AMD EPYC).", "PBEsol relaxation and displacements, in VASP, in the small cell (96 atoms): 722 s on 16 vCPUs (AMD EPYC).", "RPBE relaxation and displacements, in VASP, in the small cell (96 atoms): 649 s on 16 vCPUs (AMD EPYC).", "r²SCAN relaxation and displacements, in VASP, in the small cell, on a 2×2×2 k-mesh (96 atoms): 1,809 s on 32 vCPUs (AMD EPYC).", "r²SCAN single point at another spin, in VASP, in the small cell, 2 runs (96 atoms): 107 to 132 s each on 16 vCPUs (AMD EPYC)."]}